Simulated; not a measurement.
{"formula": "Cs3Pt2O4", "space_group": "Cmcm", "property": "altermagnetism and spin splitting", "method": {"name": "r²SCAN", "program": "dft", "known_error": "Its classing of a given order agreed with a second analysis for all 137 antiferromagnets in our tests, so it is as sure as the calculated order and structure."}, "notes": ["These values belong to the calculated collinear order, which may well not be the real one, and another order would have others.", "The values leave out spin–orbit coupling.", "The remaining notes are on the crystal's structure and ground state.", "The ground state's band edges weren't searched for again with spin–orbit coupling, so its gap with that may be too wide. The ground state's two gaps alone don't show whether spin–orbit coupling has inverted the bands.", "With spin–orbit coupling a gap in r²SCAN is usually too narrow, unless the bands are inverted, so it needn't be nearer the real one than the gap without.", "r²SCAN can choose the wrong magnetic order, or give one to a crystal that really has none."], "caution": "Some of these results are doubtful; see the notes after them.", "values": {"is_altermagnet": false, "largest_spin_moment_within_a_sphere_μB": 0.2, "best_other_order_less_best_altermagnet_meV_per_magnetic_atom": -0.5}, "structure": {"cell": {"a": 6.433, "b": 10.45, "c": 11.791}, "sites": [["Cs", "4c", 0, 0.2838, 0.25], ["Cs", "8f", 0, 0.3492, 0.5765], ["Pt", "4a", 0, 0, 0], ["Pt", "4c", 0, 0.9313, 0.25], ["O", "16h", 0.1958, 0.0718, 0.616]], "relaxed_in": "r²SCAN", "starting_structure": "a guess, made by putting other elements into another crystal's structure, and relaxing or resizing it with learned potentials"}, "ground_state": {"method": "r²SCAN", "program": "dft", "energy_above_hull_meV_per_atom": 0, "magnetic_order": "antiferromagnetic"}, "notes_on_the_results": {"notes": ["In the calculated order, spins are opposed in all of the Pt1–Pt1 pairs at 5.90 Å and in half at 6.14 Å. An element's sites are numbered as they come in the structure. The real crystal's pattern can be another.", "It isn't an altermagnet, since a translation takes one spin's atoms to the other's, which makes the two spins' bands the same at every k-point. Of the orders that were searched, the best altermagnet lies within 1 meV per magnetic atom of it, which is too close to rank. That compares the best order of each sort on the structure and k-points of the search's rougher runs, and so leaves out what each gains by relaxing.", "The remaining notes are on the crystal's structure and ground state.", "In r²SCAN, a gap as narrow as this crystal's is often half the real one, or less."]}}